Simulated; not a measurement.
{"series": "Au in place of W at the dislocations of W", "what_changes": "the dislocation", "about": "These values are gathered from the members' own records, and the series may have further members that aren't given here. A pair of members is compared in the methods that have both. The methods disagree on it if two put it in opposite orders, each by more than any stated margin, and it's otherwise too close to tell if one is within that margin. Signs are counted likewise. A percentage is null where the mean size is within the margin. Agreement between methods doesn't show that they're right.", "quantities": [{"quantity": "the binding energy at the best place found, in eV (positive for attraction)", "methods_and_checks": ["Plane-wave PAW DFT, on periodic arrays of dislocations 1 to 4 nm apart. PBEsol relaxed the structures, or RPBE those of Fe, Co and Ni, and the other methods are single points. This kind of calculation narrowly missed its check against measurements. r²SCAN gave 9 of 13 bindings within a factor of 1.5 (median error 18%), while H in Al, N in Fe, O in Ta and Ag in Al were 36 to 70% too weak. Differences between like cases had 13 of 16 signs right, but a median error of 53%, where 50% was allowed. That covers only the hosts Al, Fe, Ni, Cu, Ag, Ta and W."], "members": [{"member": "1/2⟨111⟩ 71° mixed dislocation", "PBEsol": 1.36, "r²SCAN": 1.39, "RPBE": 1.33}, {"member": "1/2⟨111⟩ edge dislocation", "PBEsol": 1.42, "r²SCAN": 1.56, "RPBE": 1.47}, {"member": "1/2⟨111⟩ screw dislocation", "PBEsol": 1.32, "r²SCAN": 1.32, "RPBE": 1.23}, {"member": "⟨100⟩ edge dislocation", "PBEsol": 1.95, "r²SCAN": 2.0, "RPBE": 1.91}], "agreement": {"margin": 0.03, "all methods": {"on_each_member's_sign": {"agree": 4, "disagree": 0}, "on_each_pair's_order": {"agree": 6, "disagree": 0}}, "r²SCAN against PBEsol": {"on_each_member's_sign": {"agree": 4, "disagree": 0}, "on_each_pair's_order": {"agree": 6, "disagree": 0}, "mean_difference": 0.055, "mean_absolute_difference_as_percent_of_the_mean_size": 3.6, "mean_absolute_difference_in_changes_between_members_as_percent_of_their_mean_size": 22.6}, "RPBE against PBEsol": {"on_each_member's_sign": {"agree": 4, "disagree": 0}, "on_each_pair's_order": {"agree": 6, "disagree": 0}, "mean_difference": -0.0275, "mean_absolute_difference_as_percent_of_the_mean_size": 3.5, "mean_absolute_difference_in_changes_between_members_as_percent_of_their_mean_size": 22.1}}}]}